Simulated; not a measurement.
{"interface": "coincidence interface of Cu(001) with TiN(001)", "series": ["Clean interfaces of Cu(001) with liners and caps", "Clean interfaces of conductors with TiN(001)"], "method": "Plane-wave PAW r²SCAN in our DFT code, at 0 K, with a smooth cutoff centred on 510 eV. The cell is a superlattice of 177 atoms and 83 Å², with no vacuum. The wire, Cu, has its own lattice, and its partner is strained to fit. The atoms and the period were relaxed with 3×3 k-points in the plane and 0.25 eV of Gaussian smearing. The works are from single points with 5×5 k-points and 0.2 eV, extrapolated to no smearing, each with a search for lower electronic states, magnetic ones included. The superlattice's k-points are staggered along z on purpose, for which our DFT code can warn of an asymmetric mesh. A parted cell has 13 Å of vacuum and a dipole correction, and was shaken and relaxed, with the atoms at the superlattice's second interface held. No reconstruction of a bare face was searched for. r²SCAN+rVV10, PBEsol and RPBE are single points on those structures, scaled to their own volumes of Cu.", "search": "The learned potentials PET-MAD-XS and PET-MAD proposed forms of a slab, in two independent searches. They made 62 relaxations and 96 short anneals, over translations of one crystal and over the number of Cu atoms at the interface. DFT's low forms then had 28 anneals of 20 ps on another learned potential. The orientation and the partner's termination were chosen, and not searched. The interface was kept sharp, so mixing and reaction weren't tried. r²SCAN relaxed 26 of the forms. The lowest (on the finer mesh, where several were close), or a more symmetric one within 0.03 eV of it, was closed into the superlattice, whose second interface is as cut. That was relaxed again when shaken, and with the potential's likeliest vacancies and extra Cu atoms. Nothing there was over 0.05 eV lower.", "known_errors": "On the same structures of nine interfaces with small repeats and no magnetic metal, two of them with compound wires, VASP's r²SCAN (with rVV10 for one), on other k-points, gave works of separation within 0.05 J/m², and within 1.4%, of our DFT code's. In 12 interfaces with elemental wires that were drawn at random, and in five on SiO2, further anneals of twice the length, from another seed, found no form over 0.05 eV lower. No conductor's thickness was tested. A real liner is often amorphous, off its formula, oxidised or mixed with the wire, and a small cell has no widely spaced misfit dislocations.", "lab_check": "This sort missed its lab check, of works of adhesion. Differences between pairs were off by 1.35 J/m², or 143% of their measured size. Ours was the weakest of the one to three interfaces that we calculated for a pair. Those are at 0 K, and their bare faces can be far more reactive than real ones, while most measurements were made hot.", "works": {"about": "The work of adhesion parts the two materials, and leaves a perfect face of Cu, for which any atoms come from or go to its bulk. Where the interface had moved the partner's atoms far, its face was also relaxed as cut, and the lower one counts. The work of separation leaves each face with the atoms that it had at the interface, in the nearest minimum, which needn't be their lowest. The last work parts the wire itself, and leaves its 14 nearest atoms in the cell on the partner, in the nearest minimum.", "work_of_adhesion_J_m2": {"r²SCAN": 1.32, "r²SCAN+rVV10": 1.84, "PBEsol": 1.44, "RPBE": 0.73}, "work_of_separation_J_m2": {"r²SCAN": 1.44, "r²SCAN+rVV10": 1.98, "PBEsol": 1.57, "RPBE": 0.82}, "work_of_parting_within_the_wire_J_m2": {"r²SCAN": 2.85, "r²SCAN+rVV10": 3.42, "PBEsol": 3.0, "RPBE": 2.0}, "weaker_cut_by_the_works_of_separation_and_of_parting": {"between the materials": ["r²SCAN", "r²SCAN+rVV10", "PBEsol", "RPBE"]}}, "r²SCAN": {"surface_cells_of_wire_and_partner": [13, 9], "angle_between_their_shortest_lattice_vectors_deg": 33.7, "wire_strain_percent": 0, "partner_principal_strains_percent": [1.5, 1.5], "wire_thickness_A": 15.0, "partner_thickness_A": 8.6, "wire_atoms_in_a_full_layer": 13, "wire_atoms_added_at_the_interface": 1, "wires_outer_layers": [{"atoms": 14, "spacing_from_the_partners_first_layer_A": 2.32}], "pairs_across_the_interface": {"Cu-N": {"shortest_A": 1.99, "within_2.44_A": {"pairs_per_nm2": 7.2, "mean_A": 2.01}}, "Cu-Ti": {"shortest_A": 2.67, "within_3.5_A": {"pairs_per_nm2": 45.7, "mean_A": 2.96}}}, "layers": {"the wire's first layer": {"Cu": {"atoms": 14, "bader_charge_e": -0.06, "range_of_heights_A": 0.79}}, "the partner's first layer": {"N": {"atoms": 9, "bader_charge_e": -1.73, "range_of_heights_A": 0.04}, "Ti": {"atoms": 9, "bader_charge_e": 1.82, "range_of_heights_A": 0.06}}, "the wire's middle": {"Cu": {"atoms": 26, "bader_charge_e": 0.0}}, "the partner's middle": {"N": {"atoms": 18, "bader_charge_e": -1.82}, "Ti": {"atoms": 18, "bader_charge_e": 1.81}}}, "work_functions_of_the_bare_faces_eV": {"wire": 4.55, "partner, as strained": 2.8}, "with_more_or_fewer_of_the_wires_atoms": {"about": "These are on the relaxations' mesh, with atoms taken from or given to bulk Cu. The search's slabs have only about 8 Å of the wire, with a free face, and could slide and rebuild. The defects began in the wire's first two layers, and were relaxed with the period and the second interface held, so the two can differ.", "lowest_formation_energy_found_in_the_superlattice_eV": {"vacancy": 0.3, "extra atom": 0.43}, "lowest_slab_found_by_atoms_added_eV": {"-4": 0.96, "-3": 0.71, "-2": 0.5, "-1": 0.26, "0": 0.18, "+1": 0.0, "+2": 0.42}}}, "structure": {"about": "The superlattice's repeat, relaxed in r²SCAN, in Å. The interface is at z = 11.83, with the wire below it, and x is the wire's [110].", "cell": [[7.585, -5.057, 0.0], [5.057, 7.585, 0.0], [3.792, -2.528, 23.66]], "atoms": ["Cu 2.525 -1.270 1.541", "Cu 10.113 3.796 1.541", "Cu 7.588 3.787 1.542", "Cu 5.050 -1.260 1.542", "Cu 5.064 6.325 1.551", "Cu 7.573 -3.798 1.551", "Cu 5.056 1.252 1.558", "Cu 7.582 1.275 1.558", "Cu 10.111 -1.265 1.561", "Cu 5.048 3.800 1.566", "Cu 7.589 -1.274 1.566", "Cu 2.539 1.271 1.567", "Cu 10.099 1.256 1.567", "Cu 6.327 5.056 3.330", "Cu 6.311 -2.530 3.330", "Cu 8.847 5.056 3.332", "Cu 1.268 0.002 3.341", "Cu 11.369 2.525 3.341", "Cu 6.317 -0.003 3.344", "Cu 6.321 2.529 3.344", "Cu 8.854 2.539 3.350", "Cu 3.784 -0.012 3.350", "Cu 8.847 -2.535 3.352", "Cu 11.376 0.005 3.352", "Cu 3.794 2.525 3.356", "Cu 8.844 0.001 3.356", "Cu 7.563 -3.792 5.114", "Cu 12.659 1.262 5.114", "Cu 5.078 3.804 5.122", "Cu 7.560 -1.278 5.122", "Cu 5.055 1.255 5.123", "Cu 7.583 1.271 5.123", "Cu 10.111 -1.265 5.127", "Cu 5.049 -1.288 5.130", "Cu 7.588 3.814 5.130", "Cu 2.527 -1.292 5.139", "Cu 10.110 3.819 5.139", "Cu 2.516 1.248 5.145", "Cu 10.122 1.278 5.145", "Cu 3.804 2.547 6.875", "Cu 8.834 -0.021 6.875", "Cu 3.795 -0.052 6.885", "Cu 8.842 2.579 6.885", "Cu 8.776 -2.556 6.899", "Cu 11.447 0.026 6.899", "Cu 6.316 -0.022 6.900", "Cu 6.322 2.548 6.900", "Cu 11.401 2.592 6.906", "Cu 8.821 -5.122 6.906", "Cu 6.275 -2.527 7.004", "Cu 6.362 5.053 7.004", "Cu 8.847 5.056 7.029", "Cu 10.130 1.371 8.492", "Cu 10.092 -3.901 8.492", "Cu 10.111 -1.265 8.549", "Cu 5.057 1.361 8.629", "Cu 7.581 1.165 8.629", "Cu 7.599 3.676 8.721", "Cu 5.038 -1.149 8.721", "Cu 12.688 1.282 8.775", "Cu 7.535 -3.812 8.775", "Cu 5.042 3.851 8.826", "Cu 7.596 -1.324 8.826", "Cu 2.604 -1.497 9.202", "Cu 10.033 4.023 9.202", "Cu 10.958 0.106 10.272", "Cu 9.264 -2.636 10.272", "Cu 8.905 2.017 10.392", "Cu 3.732 0.509 10.392", "Cu 6.341 2.481 10.436", "Cu 6.296 0.046 10.436", "Cu 11.371 2.450 10.567", "Cu 8.851 -4.981 10.567", "Cu 13.285 0.175 10.961", "Cu 6.938 -2.705 10.961", "Cu 8.666 -0.406 10.986", "Cu 11.557 -2.124 10.986", "Cu 4.619 -1.626 11.061", "Cu 8.019 4.152 11.061", "Ti 9.273 -2.571 12.958", "Ti 10.949 0.040 12.958", "N 10.547 2.111 12.975", "N 9.676 -4.641 12.975", "N 8.838 -0.416 12.982", "N 7.151 -2.940 12.982", "N 11.384 -2.114 12.982", "N 13.072 0.410 12.982", "Ti 4.263 0.848 12.984", "Ti 8.375 1.678 12.984", "Ti 12.640 2.527 12.993", "Ti 2.513 -1.605 13.003", "Ti 10.124 4.132 13.003", "N 8.015 3.791 13.018", "N 4.623 -1.265 13.018", "N 6.319 1.263 13.019", "Ti 5.912 3.343 13.022", "Ti 6.726 -0.816 13.022", "N 10.952 -0.002 15.018", "N 9.270 -2.528 15.018", "N 12.640 2.527 15.027", "N 10.114 4.209 15.036", "N 2.524 -1.682 15.036", "N 8.424 1.681 15.052", "N 4.214 0.845 15.052", "N 6.740 -0.844 15.061", "N 5.897 3.371 15.061", "Ti 8.855 -0.426 15.064", "Ti 7.164 -2.945 15.064", "Ti 11.368 -2.104 15.064", "Ti 13.059 0.415 15.064", "Ti 8.009 3.799 15.071", "Ti 4.629 -1.273 15.071", "Ti 10.524 2.095 15.083", "Ti 9.698 -4.625 15.083", "Ti 6.319 1.263 15.118", "Ti 12.640 2.527 17.156", "Ti 10.948 0.008 17.158", "Ti 9.274 -2.538 17.158", "Ti 10.116 4.203 17.160", "Ti 10.106 -6.734 17.160", "N 7.165 -2.948 17.185", "Ti 6.740 -0.835 17.185", "N 13.057 0.418 17.185", "Ti 13.482 -1.695 17.185", "N 8.846 -0.423 17.188", "N 11.376 -2.107 17.188", "Ti 8.419 1.681 17.189", "Ti 11.803 -4.211 17.189", "N 10.530 2.107 17.192", "N 9.693 -4.637 17.192", "N 8.001 3.791 17.197", "N 4.636 -1.265 17.197", "N 6.319 1.263 17.236", "N 12.640 2.527 19.191", "Ti 8.887 -0.432 19.229", "Ti 11.336 -2.098 19.229", "Ti 10.537 2.145 19.231", "Ti 7.207 -2.956 19.231", "Ti 13.015 0.426 19.231", "Ti 9.685 -4.675 19.231", "N 10.110 -6.739 19.234", "N 10.112 4.209 19.234", "Ti 8.006 3.837 19.235", "Ti 4.632 -1.310 19.235", "N 9.260 -2.529 19.236", "N 10.963 -0.001 19.236", "Ti 6.319 1.263 19.269", "N 11.775 -4.195 19.313", "N 8.448 1.665 19.313", "N 13.502 -1.663 19.315", "N 6.720 -0.867 19.315", "Cu 13.813 -1.349 21.412", "Cu 8.764 1.350 21.412", "Cu 6.409 -1.181 21.412", "Cu 11.459 -3.880 21.412", "Cu 6.295 -3.789 21.674", "Cu 13.927 1.259 21.674", "Cu 11.369 1.239 21.678", "Cu 8.853 -3.769 21.678", "Cu 8.885 -1.250 21.751", "Cu 8.832 3.828 21.751", "Cu 11.391 -6.358 21.751", "Cu 11.338 -1.280 21.751", "Cu 6.319 1.263 21.855", "Cu 10.095 2.503 23.397", "Cu 12.664 -0.016 23.397", "Cu 7.559 -2.514 23.397", "Cu 10.127 -5.033 23.397", "Cu 12.640 2.527 23.422", "Cu 7.608 0.003 23.434", "Cu 12.614 -2.533 23.434", "Cu 7.579 2.552 23.435", "Cu 15.134 -0.024 23.435", "Cu 5.088 -2.506 23.435", "Cu 12.643 -5.082 23.435", "Cu 10.089 0.028 23.438", "Cu 10.134 -2.558 23.438"]}, "run_times": ["search for the interface's forms with the learned potentials PET-MAD-XS and PET-MAD, 2 runs (137 atoms): 708 to 1,018 s each on 16 vCPUs (AMD EPYC).", "r²SCAN relaxation of a bulk crystal, in our DFT code, 2 runs (4 to 8 atoms): 9 to 11 s each on 8 vCPUs (AMD EPYC).", "r²SCAN relaxation, in our DFT code, 10 runs (133 to 139 atoms): 66 to 161 s each on 16 vCPUs (AMD EPYC).", "r²SCAN relaxation, in our DFT code, 23 runs (133 to 178 atoms): 13 to 30 s each on one H200.", "anneals by molecular dynamics, and relaxations with a learned potential, and not DFT, 7 runs (133 to 139 atoms): 430 to 500 s each on one shared H100.", "r²SCAN relaxation, in our DFT code, 4 runs (135 to 138 atoms): 18 to 20 s each on one H100.", "r²SCAN single point, in our DFT code, 11 runs (136 to 177 atoms): 11 to 147 s each on one H200.", "search for the second interface's translation with the learned potential PET-MAD (177 atoms): 75 s on 8 vCPUs (AMD EPYC).", "search for vacancies and extra atoms with the learned potential PET-MAD (177 atoms): 217 s on 16 vCPUs (AMD EPYC).", "r²SCAN+rVV10 relaxation of a bulk crystal, in our DFT code (4 atoms): 8 s on 8 vCPUs (AMD EPYC).", "r²SCAN+rVV10 single point, in our DFT code, 3 runs (176 to 177 atoms): 87 to 145 s each on one H200.", "PBEsol relaxation of a bulk crystal, in our DFT code (4 atoms): 8 s on 8 vCPUs (AMD EPYC).", "PBEsol single point, in our DFT code, 4 runs (176 to 177 atoms): 52 to 93 s each on one H200.", "RPBE relaxation of a bulk crystal, in our DFT code (4 atoms): 10 s on 8 vCPUs (AMD EPYC).", "RPBE single point, in our DFT code, 4 runs (176 to 177 atoms): 49 to 97 s each on one H200.", "r²SCAN+rVV10 single point, in our DFT code (177 atoms): 81 s on one H100."]}